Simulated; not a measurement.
{"material": "R-3m TlBiS₂(01-12) on P6₃mc ZnS(10-10)", "family": "junctions of semiconductors and insulators", "design": {"substrate": "ZnS P6_3mc", "film": "TlBiS2", "fit": 1}, "method": "One abrupt interface between two stoichiometric slabs in vacuum, at 0 K, with the film strained to the substrate. Indices are on the axes of each space group's standard setting. Each crystal was relaxed beforehand in r²SCAN+rVV10 in VASP. The learned potential PET-MAD ranked its faces and endings, and with D3 chose the arrangement, and but for magnetic metals and some other magnets set the film's thinning and inner displacements and each slab's far face, which DFT holds as they are. r²SCAN+rVV10 in our DFT code (PAW, 480 eV, dipole correction) relaxed up to 6 Å on each side of the interface, and the same atoms of each slab alone, for up to three pairs of endings. The values are those of the pair with the highest work of separation less the cost of its two cuts, which is the potential's. Band edges are those of the unstrained bulk crystals in HSE06, plus any spin–orbit shift, lined up by the atoms' potentials in each slab's middle, and followed to the interface along any field there. The spin–orbit shifts of TlBiS₂ are HSE06's own, on that build. They're how far the whole zone's edges move, against the mean potential, when the coupling is turned on. The spin–orbit shifts of ZnS are from r²SCAN in VASP.", "check_against_measurements": {"summary": "The valence offsets were compared with published measurements on 103 pairs, whatever face was measured, and the conduction offsets on 40, many of them derived from measured gaps. They were 0.91 and 0.93 eV off (root mean square). Half of the valence offsets were within 0.38 eV, but 19 missed by over 1 eV, and the worst by 3.9 eV. Sorted afterwards, those with a face that is said to be made neutral by a partly filled plane, or with a warning of a field, did no better than predicting no change, and those with a gap of over 6 eV were about 1.2 eV off. The work and the dipole are unchecked. About a fifth of the library was added after this comparison: most of its magnets, ordered alloys and semimetals, every crystal of over 24 atoms, and those with Pr, Nd or a noble gas.", "properties": {"valence offset": {"bar": "missed, with a mean error in a change of 0.92 eV, against a bar of 0.35 and 1.76 for predicting no change", "least_change_taken_as_resolved": "0.95 eV"}, "conduction offset": {"bar": "missed, with a mean error in a change of 0.70 eV, against a bar of 0.35 and 1.42 for predicting no change", "least_change_taken_as_resolved": "0.95 eV"}}}, "warnings": ["Nothing tests how far the two crystals would react in time, or whether this interface could be grown. Other faces, endings or oxygen contents can give very different values."], "caution": "Some of these results are doubtful; see the notes after them.", "substrate": {"formula": "ZnS", "space_group": "P6_3mc", "lattice_lengths_A": [3.796, 3.796, 12.425], "face": "(10-10)", "cells_in_the_ending": 1, "outer_planes_before_relaxing": "ZnS, Zn₂S₂ at 1.1 Å, ZnS at 2.2 Å", "on_the_relaxed_bare_face": "each element's outermost atom lies at a depth of 0.0 Å for S and 0.7 Å for Zn", "hse06_gap_eV": 3.44, "r2scan_rvv10_gap_without_spin_orbit_coupling_eV": 2.73, "spin_orbit_coupling_included": true, "bare_ionisation_energy_eV": 6.83, "bare_electron_affinity_eV": 3.39}, "film": {"formula": "TlBiS2", "space_group": "R-3m", "lattice_lengths_A": [4.101, 4.101, 22.053], "face": "(01-12)", "cells_in_the_ending": 1, "outer_planes_before_relaxing": "S, TlBi at 1.6 Å (the cut goes through a plane of S₂, and leaves it partly filled, with S)", "on_the_relaxed_bare_face": "each element's outermost atom lies at a depth of 0.0 Å for S, 1.2 Å for Tl and 1.4 Å for Bi", "note": "The lattice lengths are the unstrained crystal's, and the bare levels the strained film's.", "hse06_gap_eV": 0.23, "r2scan_rvv10_gap_without_spin_orbit_coupling_eV": 0.58, "spin_orbit_coupling_included": true, "bare_ionisation_energy_eV": 5.28, "bare_electron_affinity_eV": 5.04}, "fit": "3 cells of TlBiS₂(01-12) on 2 of ZnS(10-10), with [01-1-1] along [1-210], in 94.3 Å² and 180 atoms; the film is strained by +1.0% and −1.7% in the plane and +0.6% along its normal", "values": {"valence_offset_eV": 1.1, "conduction_offset_eV": -2.11, "work_of_separation_J_per_m2": 0.59, "shortest_distance_across_A": 2.29, "interface_dipole_eV": -0.46, "alignment": "straddling (type I), with the lower conduction edge in TlBiS₂ and the higher valence edge in TlBiS₂"}, "standard_errors": {}, "definitions": {"valence_offset_eV": "The film's valence edge less the substrate's.", "conduction_offset_eV": "The film's conduction edge less the substrate's.", "work_of_separation_J_per_m2": "The energy to part the interface into two relaxed slabs, with the film still strained.", "shortest_distance_across_A": "The shortest distance between an atom of the substrate and one of the film.", "interface_dipole_eV": "How far joining raises the film's levels against the substrate's, from where a common vacuum level puts them."}, "search": ["the learned potential PET-MAD, with D3's dispersion, relaxed 32 placings, and has a work of separation of 0.60 J/m² for this one", "ZnS ends, before relaxing and in one cell of its face, in ZnS, Zn₂S₂ at 1.1 Å, ZnS at 2.2 Å", "TlBiS₂ ends, before relaxing and in one cell of its face, in S, TlBi at 1.6 Å (the cut goes through a plane of S₂, and leaves it partly filled, with S)", "this ZnS is the 4H polytype, with four planes of anions to a repeat"], "other_endings": [], "bonding": "shortest distance across 2.29 Å (S–Zn, the film's atom first); contacts within 1.17 times their covalent radii and 0.7 Å of both atoms' shortest: S–Zn 2.1 per nm² at 2.29–2.35 Å, Bi–S 1.1 per nm² at 2.94 Å", "structure": {"cell_A": [[7.592, 0.0, 0.0], [0.0, 12.425, 0.0], [0.0, 0.0, 57.6]], "symbols": "Zn S Zn Zn S S Zn S Zn S Zn Zn S S Zn S Zn S Zn Zn S S Zn S Zn S Zn Zn S S Zn S Zn S Zn Zn S S Zn S Zn S Zn Zn S S Zn S Zn S Zn Zn S S Zn S Zn S Zn Zn S S Zn S Zn S Zn Zn S S Zn S Zn S Zn Zn S S Zn S Zn S Zn Zn S S Zn S Zn S Zn Zn S S Zn S S Tl Bi S S Tl Bi S S Tl Bi S S Tl Bi S S Tl Bi S S Tl Bi S S Tl Bi S S Tl Bi S S Tl Bi S S Tl Bi S S Tl Bi S S Tl Bi S S Tl Bi S S Tl Bi S S Tl Bi S S Tl Bi S S Tl Bi S S Tl Bi S S Tl Bi S S Tl Bi S S Tl Bi S", "substrate_atoms": 96, "positions_from_the_learned_potential_A": [[7.59, 2.66, 7.66], [7.59, 0.62, 6.98], [1.89, 12.23, 8.04], [1.89, 6.01, 8.78], [1.9, 9.95, 8.11], [1.9, 3.84, 8.2], [3.79, 9.54, 9.25], [3.79, 7.03, 9.36], [1.9, 2.98, 10.49], [1.9, 0.69, 10.35], [7.59, 12.41, 11.5], [0.0, 6.2, 11.57], [7.59, 10.08, 11.53], [7.59, 3.87, 11.5], [1.9, 9.32, 12.61], [1.9, 6.99, 12.61], [0.0, 3.11, 13.71], [0.0, 0.78, 13.71], [1.9, 12.42, 14.8], [1.9, 6.21, 14.8], [1.9, 10.1, 14.8], [1.9, 3.89, 14.8], [3.8, 9.32, 15.9], [3.8, 6.99, 15.9], [1.9, 3.11, 16.99], [1.9, 0.78, 16.99], [0.0, 12.42, 18.09], [0.0, 6.21, 18.09], [0.0, 10.1, 18.09], [0.0, 3.89, 18.09], [1.9, 9.32, 19.18], [1.9, 6.99, 19.18], [0.0, 3.11, 20.28], [0.0, 0.78, 20.28], [1.92, 0.01, 21.4], [1.93, 6.2, 21.37], [1.84, 10.1, 21.38], [1.89, 3.88, 21.35], [3.77, 9.28, 22.36], [3.81, 6.97, 22.49], [1.86, 3.16, 23.55], [2.0, 0.77, 23.64], [0.03, 12.27, 24.16], [0.09, 6.04, 24.59], [7.46, 10.09, 24.79], [0.01, 3.77, 24.78], [1.88, 9.05, 25.15], [1.93, 6.92, 25.71], [3.8, 2.66, 7.66], [3.79, 0.62, 6.98], [5.69, 12.23, 8.04], [5.69, 6.01, 8.78], [5.69, 9.95, 8.11], [5.69, 3.84, 8.2], [7.59, 9.54, 9.25], [7.59, 7.03, 9.36], [5.69, 2.98, 10.49], [5.69, 0.69, 10.35], [3.79, 12.41, 11.5], [3.8, 6.2, 11.57], [3.8, 10.08, 11.53], [3.8, 3.87, 11.5], [5.69, 9.32, 12.61], [5.69, 6.99, 12.61], [3.8, 3.11, 13.71], [3.8, 0.78, 13.71], [5.69, 12.42, 14.8], [5.69, 6.21, 14.8], [5.69, 10.1, 14.8], [5.69, 3.89, 14.8], [7.59, 9.32, 15.9], [7.59, 6.99, 15.9], [5.69, 3.11, 16.99], [5.69, 0.78, 16.99], [3.8, 12.42, 18.09], [3.8, 6.21, 18.09], [3.8, 10.1, 18.09], [3.8, 3.89, 18.09], [5.69, 9.32, 19.18], [5.69, 6.99, 19.18], [3.8, 3.11, 20.28], [3.8, 0.78, 20.28], [5.68, 0.0, 21.36], [5.69, 6.19, 21.37], [5.69, 10.1, 21.37], [5.7, 3.87, 21.39], [7.54, 9.27, 22.49], [0.02, 6.96, 22.44], [5.72, 3.16, 23.63], [5.69, 0.79, 23.55], [3.92, 0.09, 24.93], [3.85, 6.05, 24.71], [3.72, 10.19, 24.5], [3.76, 3.77, 24.68], [5.42, 9.13, 25.63], [5.81, 6.9, 25.62], [0.81, 9.16, 50.62], [3.39, 5.02, 49.45], [7.46, 7.09, 49.18], [6.3, 5.02, 47.37], [1.94, 7.08, 47.57], [4.7, 7.1, 45.8], [0.83, 5.02, 45.77], [7.45, 7.09, 44.16], [3.15, 9.18, 43.97], [5.84, 5.03, 42.37], [2.04, 7.1, 42.37], [0.93, 5.01, 40.76], [4.22, 7.1, 40.57], [6.91, 7.1, 38.97], [3.11, 5.03, 38.97], [2.0, 7.09, 37.36], [5.29, 9.18, 37.17], [0.38, 5.03, 35.57], [4.18, 7.1, 35.57], [3.07, 5.01, 33.96], [6.36, 7.1, 33.77], [1.46, 7.14, 32.2], [5.23, 5.03, 32.18], [4.17, 7.15, 30.73], [7.34, 9.29, 30.28], [2.18, 2.92, 27.18], [5.75, 6.98, 28.51], [4.14, 5.04, 28.01], [0.81, 0.88, 50.62], [3.39, 9.16, 49.45], [7.46, 11.23, 49.18], [6.3, 9.16, 47.37], [1.94, 11.23, 47.57], [4.7, 11.24, 45.8], [0.83, 9.16, 45.77], [7.45, 11.23, 44.16], [3.15, 0.89, 43.97], [5.84, 9.17, 42.37], [2.04, 11.24, 42.37], [0.93, 9.16, 40.76], [4.22, 11.25, 40.57], [6.91, 11.24, 38.97], [3.11, 9.17, 38.97], [2.0, 11.23, 37.36], [5.29, 0.89, 37.17], [0.38, 9.17, 35.57], [4.18, 11.24, 35.57], [3.07, 9.16, 33.96], [6.36, 11.25, 33.77], [1.33, 11.28, 32.06], [5.31, 9.16, 32.17], [4.1, 11.3, 30.57], [7.29, 0.91, 30.19], [1.88, 6.94, 28.7], [6.04, 11.2, 28.86], [4.44, 9.19, 27.76], [0.81, 5.02, 50.62], [3.39, 0.88, 49.45], [7.46, 2.95, 49.18], [6.3, 0.88, 47.37], [1.94, 2.94, 47.57], [4.7, 2.95, 45.8], [0.83, 0.88, 45.77], [7.45, 2.94, 44.16], [3.15, 5.03, 43.97], [5.84, 0.89, 42.37], [2.04, 2.96, 42.37], [0.93, 0.87, 40.76], [4.22, 2.96, 40.57], [6.91, 2.96, 38.97], [3.11, 0.89, 38.97], [2.0, 2.94, 37.36], [5.29, 5.03, 37.17], [0.38, 0.89, 35.57], [4.18, 2.96, 35.57], [3.07, 0.87, 33.96], [6.36, 2.96, 33.77], [1.31, 2.9, 31.98], [5.26, 0.91, 32.18], [4.05, 2.85, 30.64], [7.27, 4.84, 30.13], [2.25, 11.33, 28.16], [5.83, 3.08, 28.8], [4.27, 0.61, 27.13]], "relaxed_positions_A": [[7.59, 2.66, 7.66], [7.59, 0.62, 6.98], [1.89, 12.23, 8.04], [1.89, 6.01, 8.78], [1.9, 9.95, 8.11], [1.9, 3.84, 8.2], [3.79, 9.54, 9.25], [3.79, 7.03, 9.36], [1.9, 2.98, 10.49], [1.9, 0.69, 10.35], [7.59, 12.41, 11.5], [0.0, 6.2, 11.57], [7.59, 10.08, 11.53], [7.59, 3.87, 11.5], [1.9, 9.32, 12.61], [1.9, 6.99, 12.61], [0.0, 3.11, 13.71], [0.0, 0.78, 13.71], [1.9, 12.42, 14.8], [1.9, 6.21, 14.8], [1.9, 10.1, 14.8], [1.9, 3.89, 14.8], [3.8, 9.32, 15.9], [3.8, 6.99, 15.9], [1.9, 3.11, 16.99], [1.9, 0.78, 16.99], [0.0, 12.42, 18.09], [0.0, 6.21, 18.09], [0.0, 10.1, 18.09], [0.0, 3.89, 18.09], [1.9, 9.32, 19.18], [1.9, 6.99, 19.18], [0.0, 3.11, 20.28], [0.0, 0.78, 20.28], [1.92, 0.01, 21.4], [1.93, 6.2, 21.37], [1.84, 10.1, 21.38], [1.89, 3.88, 21.35], [3.78, 9.28, 22.35], [3.81, 6.96, 22.49], [1.86, 3.17, 23.56], [2.0, 0.78, 23.64], [0.03, 12.28, 24.17], [0.09, 6.04, 24.61], [7.47, 10.1, 24.79], [0.02, 3.77, 24.8], [1.89, 9.07, 25.17], [1.94, 6.93, 25.71], [3.8, 2.66, 7.66], [3.79, 0.62, 6.98], [5.69, 12.23, 8.04], [5.69, 6.01, 8.78], [5.69, 9.95, 8.11], [5.69, 3.84, 8.2], [7.59, 9.54, 9.25], [7.59, 7.03, 9.36], [5.69, 2.98, 10.49], [5.69, 0.69, 10.35], [3.79, 12.41, 11.5], [3.8, 6.2, 11.57], [3.8, 10.08, 11.53], [3.8, 3.87, 11.5], [5.69, 9.32, 12.61], [5.69, 6.99, 12.61], [3.8, 3.11, 13.71], [3.8, 0.78, 13.71], [5.69, 12.42, 14.8], [5.69, 6.21, 14.8], [5.69, 10.1, 14.8], [5.69, 3.89, 14.8], [7.59, 9.32, 15.9], [7.59, 6.99, 15.9], [5.69, 3.11, 16.99], [5.69, 0.78, 16.99], [3.8, 12.42, 18.09], [3.8, 6.21, 18.09], [3.8, 10.1, 18.09], [3.8, 3.89, 18.09], [5.69, 9.32, 19.18], [5.69, 6.99, 19.18], [3.8, 3.11, 20.28], [3.8, 0.78, 20.28], [5.68, 0.01, 21.36], [5.69, 6.19, 21.37], [5.7, 10.11, 21.37], [5.7, 3.87, 21.39], [7.54, 9.26, 22.49], [0.02, 6.96, 22.45], [5.73, 3.18, 23.64], [5.69, 0.79, 23.56], [3.91, 0.09, 24.92], [3.86, 6.06, 24.72], [3.73, 10.19, 24.5], [3.77, 3.77, 24.68], [5.42, 9.12, 25.63], [5.81, 6.9, 25.63], [0.81, 9.17, 50.6], [3.4, 5.03, 49.42], [7.46, 7.09, 49.15], [6.31, 5.03, 47.34], [1.95, 7.09, 47.55], [4.7, 7.1, 45.78], [0.84, 5.03, 45.75], [7.45, 7.09, 44.14], [3.16, 9.18, 43.95], [5.84, 5.03, 42.34], [2.05, 7.11, 42.34], [0.93, 5.02, 40.74], [4.23, 7.11, 40.55], [6.91, 7.11, 38.94], [3.12, 5.04, 38.94], [2.0, 7.09, 37.34], [5.3, 9.18, 37.15], [0.39, 5.03, 35.55], [4.19, 7.11, 35.54], [3.07, 5.02, 33.94], [6.37, 7.11, 33.75], [1.42, 7.15, 32.18], [5.22, 5.03, 32.17], [4.14, 7.16, 30.73], [7.34, 9.27, 30.25], [2.23, 2.93, 27.14], [5.74, 7.0, 28.56], [4.13, 5.04, 28.01], [0.81, 0.88, 50.6], [3.4, 9.17, 49.42], [7.46, 11.24, 49.15], [6.31, 9.17, 47.34], [1.95, 11.23, 47.55], [4.7, 11.24, 45.78], [0.84, 9.17, 45.75], [7.45, 11.23, 44.14], [3.16, 0.9, 43.95], [5.84, 9.18, 42.34], [2.05, 11.25, 42.34], [0.93, 9.16, 40.74], [4.23, 11.25, 40.55], [6.91, 11.25, 38.94], [3.12, 9.18, 38.94], [2.0, 11.23, 37.34], [5.3, 0.9, 37.15], [0.39, 9.18, 35.55], [4.19, 11.25, 35.54], [3.07, 9.16, 33.94], [6.37, 11.25, 33.75], [1.31, 11.31, 32.03], [5.3, 9.18, 32.15], [4.1, 11.3, 30.56], [7.3, 0.91, 30.18], [1.86, 6.87, 28.68], [6.05, 11.2, 28.85], [4.43, 9.2, 27.76], [0.81, 5.03, 50.6], [3.4, 0.89, 49.42], [7.46, 2.95, 49.15], [6.31, 0.89, 47.34], [1.95, 2.95, 47.55], [4.7, 2.96, 45.78], [0.84, 0.89, 45.75], [7.45, 2.95, 44.14], [3.16, 5.04, 43.95], [5.84, 0.89, 42.34], [2.05, 2.96, 42.34], [0.93, 0.88, 40.74], [4.23, 2.97, 40.55], [6.91, 2.96, 38.94], [3.12, 0.89, 38.94], [2.0, 2.95, 37.34], [5.3, 5.04, 37.15], [0.39, 0.89, 35.55], [4.19, 2.96, 35.54], [3.07, 0.88, 33.94], [6.37, 2.97, 33.75], [1.3, 2.91, 31.94], [5.26, 0.92, 32.16], [4.05, 2.86, 30.64], [7.28, 4.85, 30.1], [2.24, 11.31, 28.17], [5.83, 3.08, 28.79], [4.23, 0.61, 27.13]], "largest_force_eV_per_A": 0.02}, "notes_on_the_results": {"known_limit": "The library's P6₃mc ZnS is the 4H polytype, and not wurtzite, which has the same space group. Our DFT code often warns that a k-mesh, which is shifted off Γ, lacks the crystal's symmetry. For 107 bulk crystals with that warning, the HSE06 gaps were within 0.1 eV of VASP's. Its effect on the slabs is untested.", "warnings": ["TlBiS₂'s bare levels, and so the dipole, are those of its partly filled plane, and may be far from a real surface's. So may the line-up, where the crystals hardly bond.", "Spin–orbit coupling may close or invert TlBiS₂'s gap, so its edges may be out by a few tenths of an eV.", "The joined cell has rearranged, moving an atom of Tl in TlBiS₂ by 2.7 Å, and another search could end elsewhere.", "The comparison with measurements had no search of the whole zone, and took every spin–orbit shift from r²SCAN, so it doesn't test how the edges of TlBiS₂ are found here."]}, "run_times": ["structure search with the learned potential PET-MAD and D3 (180 atoms): 331 s on 16 vCPUs (Intel Xeon).", "r²SCAN+rVV10 potentials and edges of a bulk crystal in our DFT code, 2 runs (4 to 8 atoms): 7 s each on 16 vCPUs (AMD EPYC, Intel Xeon).", "HSE06 band edges of a bulk crystal in our DFT code, 2 runs (4 to 8 atoms): 9 to 20 s each on 16 vCPUs (Intel Xeon).", "r²SCAN+rVV10 relaxation of a slab in our DFT code, 3 runs (84 to 180 atoms): 67 to 555 s each on 16 vCPUs (Intel Xeon).", "r²SCAN+rVV10 single point of a slab in our DFT code, 3 runs (84 to 180 atoms): 37 to 259 s each on 16 vCPUs (AMD EPYC, Intel Xeon).", "HSE06 band edges of ZnS, at listed points and over the zone, in our DFT code (8 atoms): 13 s on 16 vCPUs (AMD EPYC).", "HSE06 band edges of TlBiS₂, at listed points and over the zone, in our DFT code (4 atoms): 13 s on 16 vCPUs (AMD EPYC).", "HSE06 band edges of TlBiS₂ over the zone, without and with spin–orbit coupling, each started from r²SCAN, in our DFT code (4 atoms): 46 s on 16 vCPUs (Intel Xeon)."]}